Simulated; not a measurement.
{"formula": "YRh2P", "space_group": "Cmcm", "property": "orbital make-up of the electronic states", "method": {"name": "r²SCAN, with Löwdin's projections of the states", "program": "our DFT code", "known_error": "In our tests on 61 crystals, our DFT code and VASP agreed within 0.05 eV on a centre and 1 point on a share nine times in ten, but another choice of orbitals often changes a share by 10 to 60% of itself, and typically moves a centre by 0.1 eV, or by 0.3 for an early metal's d and 0.7 for a metal's p."}, "notes": ["Our DFT code projects the states on free atoms' orbitals, made orthogonal by Löwdin's method, and our own script averages over energy, so counts and shares are approximate.", "A shell's centre is the mean energy of the middle 80% of its filled states, over all its element's atoms, and its marks are the means around their 10% and 90% points. Its count includes its share of the bonds, so a formally empty shell has one too.", "Energies are from the Fermi level, and states are counted down to −12 eV, or −17 for Y 4d and P 3p. A shell may have gaps between its marks, so its centre is a mean and needn't be a level. Weight in a distant band can pull a mark far out, and the centre too.", "Densities of states are of both spins, and are converged to about 5%, except beside narrow peaks and in dips. Those at the Fermi level are averaged over about 0.1 eV, so beside a steep edge they take in its tail.", "The rest of the states lies in shells that aren't named, such as most elements' outer s, or in no orbital, as between the atoms. Most metals' empty p shells aren't projected on, so their neighbours' counts and shares take in part of that weight.", "The d shell of Y is wide enough to take in part of the neighbours' states, so its weight in the filled states and at the Fermi level can be too high."], "structure": {"cell": {"a": 3.898, "b": 17.712, "c": 3.938}, "sites": [["Y", "4c", 0, 0.1007, 0.25], ["Rh", "4c", 0, 0.453, 0.25], ["Rh", "4c", 0, 0.7499, 0.25], ["P", "4c", 0, 0.3265, 0.25]], "relaxed_in": "r²SCAN", "starting_structure": "a guess, made by putting other elements into another crystal's structure, and relaxing or resizing it with learned potentials"}, "values": {"filled_shells": {"Y 4d": {"electrons_per_atom": 2.0, "centre_eV": -2.99, "lower_mark_eV": -7.4, "upper_mark_eV": -0.7}, "Rh 4d": {"electrons_per_atom": 8.2, "centre_eV": -3.22, "lower_mark_eV": -5.8, "upper_mark_eV": -1.4}, "P 3p": {"electrons_per_atom": 3.5, "centre_eV": -5.41, "lower_mark_eV": -6.9, "upper_mark_eV": -1.8}}, "states_at_the_fermi_level_per_eV_per_atom": 0.4, "mean_states_per_eV_per_atom_in_ranges_from_the_fermi_level": {"−1.5 to 0 eV": 0.46, "−0.3 to 0 eV": 0.3, "0 to 0.3 eV": 0.54, "0 to 1.5 eV": 0.62}, "shares_at_the_fermi_level_percent": {"Rh 4d": 45, "Y 4d": 25, "P 3p": 14, "the rest": 16}, "states_at_the_fermi_level_per_eV_per_atom_of_its_element": {"Y 4d": 0.41, "Rh 4d": 0.36, "P 3p": 0.23}}, "ground_state": {"method": "r²SCAN", "program": "our DFT code", "energy_above_hull_meV_per_atom": 0, "magnetic_order": "none"}, "notes_on_the_results": {"notes": ["Within 1.5 eV of the Fermi level the density of states, per eV and atom and averaged over about 0.1 eV, is highest (1.08) at the lower end of that range. Within 1.5 eV of the Fermi level it is lowest (0.26) at −0.25 eV."]}, "run_times": {"this_property": ["Our DFT code, r²SCAN single point with density of states (8 atoms, 9×9×9 k-mesh, 17×17×17 k-mesh for the density of states): 36 s on 16 vCPUs (AMD EPYC)."]}}